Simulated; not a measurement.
{"material": "Fddd Ag₂SO₄(011) on F-43m SiGe(110)", "family": "junctions of semiconductors and insulators", "design": {"substrate": "SiGe", "film": "Ag2SO4", "fit": 1}, "method": "One abrupt interface between two stoichiometric slabs in vacuum, at 0 K, with the film strained to the substrate. Indices are on the axes of each space group's standard setting. Each crystal was relaxed beforehand in r²SCAN+rVV10 in VASP. The learned potential PET-MAD ranked its faces and endings, and with D3 chose the arrangement, and but for magnetic metals and some other magnets set the film's thinning and inner displacements and each slab's far face, which DFT holds as they are. r²SCAN+rVV10 in our DFT code (PAW, 480 eV, dipole correction) relaxed up to 6 Å on each side of the interface, and the same atoms of each slab alone, for up to three pairs of endings. The values are those of the pair with the highest work of separation less the cost of its two cuts, which is the potential's less what the bare slabs gain in DFT. Band edges are those of the unstrained bulk crystals in HSE06, plus any spin–orbit shift from r²SCAN in VASP, lined up by the atoms' potentials in each slab's middle, and followed to the interface along any field there.", "check_against_measurements": {"summary": "The valence offsets were compared with published measurements on 103 pairs, whatever face was measured, and the conduction offsets on 40, many of them derived from measured gaps. They were 0.91 and 0.93 eV off (root mean square). Half of the valence offsets were within 0.38 eV, but 19 missed by over 1 eV, and the worst by 3.9 eV. Sorted afterwards, those with a face that is said to be made neutral by a partly filled plane, or with a warning of a field, did no better than predicting no change, and those with a gap of over 6 eV were about 1.2 eV off. The work and the dipole are unchecked. About a fifth of the library was added after this comparison: most of its magnets, ordered alloys and semimetals, every crystal of over 24 atoms, and those with Pr, Nd or a noble gas.", "properties": {"valence offset": {"bar": "missed, with a mean error in a change of 0.92 eV, against a bar of 0.35 and 1.76 for predicting no change", "least_change_taken_as_resolved": "0.95 eV"}, "conduction offset": {"bar": "missed, with a mean error in a change of 0.70 eV, against a bar of 0.35 and 1.42 for predicting no change", "least_change_taken_as_resolved": "0.95 eV"}}}, "known_limit": "Our DFT code often warns that a k-mesh, which is shifted off Γ, lacks the crystal's symmetry. For 107 bulk crystals with that warning, the HSE06 gaps were within 0.1 eV of VASP's. Its effect on the slabs is untested.", "warnings": ["Nothing tests how far the two crystals would react in time, or whether this interface could be grown. Other faces, endings or oxygen contents can give very different values."], "caution": "Some of these results are doubtful; see the notes after them.", "substrate": {"formula": "SiGe", "space_group": "F-43m", "lattice_lengths_A": [5.53, 5.53, 5.53], "face": "(110)", "cells_in_the_ending": 1, "outer_planes_before_relaxing": "SiGe, SiGe at 2.0 Å", "on_the_relaxed_bare_face": "each element's outermost atom lies at a depth of 0.0 Å for Ge and 0.8 Å for Si", "hse06_gap_eV": 1.01, "r2scan_rvv10_gap_without_spin_orbit_coupling_eV": 0.72, "spin_orbit_coupling_included": true, "bare_ionisation_energy_eV": 5.16, "bare_electron_affinity_eV": 4.15}, "film": {"formula": "Ag2SO4", "space_group": "Fddd", "lattice_lengths_A": [5.774, 10.155, 12.617], "face": "(011)", "cells_in_the_ending": 1, "outer_planes_before_relaxing": "Ag₂O₂, S₂O₄ at 1.4 Å, Ag₂O₂ at 2.8 Å", "on_the_relaxed_bare_face": "each element's outermost atom lies at a depth of 0.0 Å for O, 0.2 Å for Ag and 1.2 Å for S", "note": "The lattice lengths are the unstrained crystal's, and the bare levels the strained film's.", "hse06_gap_eV": 3.16, "r2scan_rvv10_gap_without_spin_orbit_coupling_eV": 1.77, "spin_orbit_coupling_included": true, "bare_ionisation_energy_eV": 6.92, "bare_electron_affinity_eV": 3.76}, "fit": "1 cell of Ag₂SO₄(011) on 2 of SiGe(110), with [100] along [001], in 43.3 Å² and 122 atoms; the film is strained by −3.4% and −4.2% in the plane and +6.6% along its normal", "values": {"valence_offset_eV": -2.99, "conduction_offset_eV": -0.84, "work_of_separation_J_per_m2": 1.51, "shortest_distance_across_A": 1.77, "interface_dipole_eV": -1.22, "alignment": "staggered (type II), with the lower conduction edge in Ag₂SO₄ and the higher valence edge in SiGe"}, "standard_errors": {"valence_offset_eV": 0.2, "conduction_offset_eV": 0.2, "interface_dipole_eV": 0.2}, "definitions": {"valence_offset_eV": "The film's valence edge less the substrate's.", "conduction_offset_eV": "The film's conduction edge less the substrate's.", "work_of_separation_J_per_m2": "The energy to part the interface into two relaxed slabs, with the film still strained.", "shortest_distance_across_A": "The shortest distance between an atom of the substrate and one of the film.", "interface_dipole_eV": "How far joining raises the film's levels against the substrate's, from where a common vacuum level puts them.", "standard_errors": "Rough allowances for tied endings, a field in a slab, charge in r²SCAN's bands or a semimetal's gap on the k-mesh. They aren't statistical, and leave out the method's own error."}, "search": ["the learned potential PET-MAD, with D3's dispersion, relaxed 32 placings, and has a work of separation of 1.60 J/m² for this one", "SiGe ends, before relaxing and in one cell of its face, in SiGe, SiGe at 2.0 Å", "Ag₂SO₄ ends, before relaxing and in one cell of its face, in Ag₂O₂, S₂O₄ at 1.4 Å, Ag₂O₂ at 2.8 Å", "the far face of SiGe, away from the interface, is capped with hydrogen, which the count of atoms includes"], "other_endings": [], "bonding": "shortest distance across 1.77 Å (O–Si, the film's atom first); contacts within 1.17 times their covalent radii and 0.7 Å of both atoms' shortest: O–Si 4.6 per nm² at 1.77–1.84 Å, Ag–Ge 4.6 per nm² at 2.39–2.43 Å", "structure": {"cell_A": [[0.0, 5.53, 0.0], [-7.821, 0.0, 0.0], [0.0, 0.0, 57.6]], "symbols": "Ge Si Ge Si Ge Si Ge Si Ge Si Ge Si Ge Si Ge Si Ge Si Ge Si Ge Si Ge Si H H Ge Si Ge Si Ge Si Ge Si Ge Si Ge Si Ge Si Ge Si Ge Si Ge Si Ge Si Ge Si H H Ag Ag O O O O S S O O O O Ag Ag Ag Ag O O O O S S O O O O Ag Ag Ag Ag O O O O S S O O O O Ag Ag Ag Ag O O O O S S O O O O Ag Ag Ag Ag O O O O S S O O O O Ag Ag", "substrate_atoms": 52, "positions_from_the_learned_potential_A": [[-1.95, 2.75, 7.96], [-7.81, 1.4, 7.95], [-3.9, 0.0, 9.88], [-1.95, 4.15, 9.88], [-1.95, 2.77, 11.84], [-3.91, 1.38, 11.84], [-3.91, 0.0, 13.79], [-1.96, 4.15, 13.79], [-1.96, 2.77, 15.75], [-3.91, 1.38, 15.75], [-3.91, 5.53, 17.7], [-1.96, 4.15, 17.7], [-1.96, 2.77, 19.66], [-3.91, 1.38, 19.66], [-3.91, 0.0, 21.61], [-1.96, 4.15, 21.61], [-1.96, 2.77, 23.57], [-3.91, 1.38, 23.57], [-3.91, 5.52, 25.5], [-1.96, 4.13, 25.56], [-1.95, 2.76, 27.55], [-3.9, 1.37, 27.45], [-3.89, 5.51, 29.34], [-1.92, 4.24, 29.49], [-1.95, 3.64, 6.71], [-7.81, 0.52, 6.74], [-5.86, 2.75, 7.96], [-3.9, 1.4, 7.95], [-7.81, 0.0, 9.88], [-5.86, 4.15, 9.88], [-5.86, 2.77, 11.84], [-7.82, 1.38, 11.84], [0.0, 0.0, 13.79], [-5.87, 4.15, 13.79], [-5.87, 2.77, 15.75], [0.0, 1.38, 15.75], [0.0, 5.53, 17.7], [-5.87, 4.15, 17.7], [-5.87, 2.77, 19.66], [0.0, 1.38, 19.66], [0.0, 0.0, 21.61], [-5.87, 4.15, 21.61], [-5.87, 2.77, 23.57], [0.0, 1.38, 23.57], [-7.82, 5.51, 25.5], [-5.86, 4.12, 25.58], [-5.88, 2.71, 27.56], [-0.02, 1.36, 27.44], [-7.79, 0.06, 29.38], [-5.86, 4.24, 29.44], [-5.86, 3.64, 6.71], [-3.9, 0.52, 6.74], [-4.29, 0.22, 50.6], [-0.37, 1.56, 50.6], [-5.1, 3.78, 50.89], [-1.19, 3.52, 50.89], [-7.58, 5.16, 49.79], [-3.67, 2.15, 49.79], [-4.91, 2.98, 49.67], [-1.0, 4.33, 49.67], [-6.08, 2.08, 49.47], [-2.17, 5.22, 49.49], [-0.86, 3.48, 48.45], [-4.76, 3.83, 48.45], [-2.25, 1.53, 47.94], [-6.17, 0.23, 47.94], [-6.82, 3.03, 47.03], [-2.92, 4.25, 47.03], [-0.38, 1.06, 46.56], [-4.3, 0.72, 46.57], [-2.95, 2.39, 45.46], [-6.91, 4.88, 45.46], [-0.29, 0.21, 45.35], [-4.18, 1.56, 45.35], [-1.51, 4.91, 45.23], [-5.38, 2.42, 45.23], [-4.08, 0.72, 44.13], [-0.16, 1.04, 44.12], [-5.35, 4.28, 43.73], [-1.44, 3.03, 43.74], [-2.18, 0.26, 42.74], [-6.11, 1.5, 42.74], [-3.46, 3.82, 42.35], [-7.39, 3.49, 42.35], [-6.03, 5.15, 41.25], [-2.16, 2.12, 41.24], [-3.36, 2.97, 41.13], [-7.26, 4.33, 41.13], [-4.59, 2.14, 41.02], [-0.63, 5.19, 41.01], [-7.16, 3.48, 39.91], [-3.23, 3.81, 39.91], [-0.61, 1.51, 39.52], [-4.51, 0.27, 39.52], [-5.26, 3.03, 38.52], [-1.36, 4.26, 38.52], [-6.54, 1.05, 38.13], [-2.64, 0.73, 38.13], [-1.28, 2.39, 37.03], [-5.24, 4.88, 37.03], [-6.44, 0.21, 36.91], [-2.51, 1.56, 36.91], [-7.66, 4.91, 36.8], [-3.71, 2.42, 36.8], [-2.44, 0.7, 35.69], [-6.35, 1.05, 35.68], [-3.75, 4.22, 35.23], [-7.7, 3.11, 35.26], [-0.56, 0.33, 34.4], [-4.44, 1.44, 34.44], [-2.21, 4.61, 33.05], [-6.12, 2.94, 33.38], [-4.9, 5.0, 32.93], [-1.0, 2.49, 33.02], [-2.13, 3.27, 32.5], [-6.04, 4.17, 32.58], [-3.39, 2.54, 32.68], [-7.31, 4.89, 32.57], [-5.84, 3.6, 31.11], [-1.88, 3.32, 30.96], [-7.58, 1.57, 31.25], [-4.64, 1.49, 31.04]], "relaxed_positions_A": [[-1.95, 2.75, 7.96], [-7.81, 1.4, 7.95], [-3.9, 0.0, 9.88], [-1.95, 4.15, 9.88], [-1.95, 2.77, 11.84], [-3.91, 1.38, 11.84], [-3.91, 0.0, 13.79], [-1.96, 4.15, 13.79], [-1.96, 2.77, 15.75], [-3.91, 1.38, 15.75], [-3.91, 5.53, 17.7], [-1.96, 4.15, 17.7], [-1.96, 2.77, 19.66], [-3.91, 1.38, 19.66], [-3.91, 0.0, 21.61], [-1.96, 4.15, 21.61], [-1.96, 2.77, 23.57], [-3.91, 1.38, 23.57], [-3.91, 5.52, 25.51], [-1.95, 4.13, 25.55], [-1.94, 2.75, 27.54], [-3.89, 1.35, 27.46], [-3.88, 5.53, 29.38], [-1.92, 4.23, 29.45], [-1.95, 3.64, 6.71], [-7.81, 0.52, 6.74], [-5.86, 2.75, 7.96], [-3.9, 1.4, 7.95], [-7.81, 0.0, 9.88], [-5.86, 4.15, 9.88], [-5.86, 2.77, 11.84], [-7.82, 1.38, 11.84], [0.0, 0.0, 13.79], [-5.87, 4.15, 13.79], [-5.87, 2.77, 15.75], [0.0, 1.38, 15.75], [0.0, 5.53, 17.7], [-5.87, 4.15, 17.7], [-5.87, 2.77, 19.66], [0.0, 1.38, 19.66], [0.0, 0.0, 21.61], [-5.87, 4.15, 21.61], [-5.87, 2.77, 23.57], [0.0, 1.38, 23.57], [-7.82, 5.51, 25.5], [-5.86, 4.12, 25.58], [-5.87, 2.69, 27.56], [-0.01, 1.34, 27.45], [-7.81, 0.07, 29.43], [-5.86, 4.27, 29.39], [-5.86, 3.64, 6.71], [-3.9, 0.52, 6.74], [-4.33, 0.23, 50.54], [-0.41, 1.57, 50.54], [-5.14, 3.79, 50.82], [-1.22, 3.53, 50.82], [-7.62, 5.17, 49.73], [-3.71, 2.16, 49.73], [-4.95, 2.99, 49.6], [-1.04, 4.34, 49.61], [-6.11, 2.09, 49.41], [-2.21, 5.23, 49.42], [-0.9, 3.49, 48.38], [-4.8, 3.84, 48.38], [-2.29, 1.54, 47.88], [-6.21, 0.24, 47.87], [-6.86, 3.04, 46.97], [-2.96, 4.26, 46.97], [-0.42, 1.07, 46.5], [-4.33, 0.73, 46.5], [-2.99, 2.4, 45.4], [-6.94, 4.89, 45.4], [-0.32, 0.22, 45.28], [-4.22, 1.57, 45.28], [-1.55, 4.92, 45.17], [-5.42, 2.43, 45.16], [-4.12, 0.73, 44.06], [-0.19, 1.05, 44.06], [-5.39, 4.29, 43.67], [-1.47, 3.04, 43.67], [-2.22, 0.27, 42.67], [-6.14, 1.51, 42.67], [-3.5, 3.83, 42.28], [-7.42, 3.5, 42.29], [-6.07, 5.16, 41.18], [-2.2, 2.13, 41.18], [-3.4, 2.98, 41.06], [-7.29, 4.34, 41.06], [-4.62, 2.15, 40.95], [-0.67, 5.2, 40.95], [-7.19, 3.5, 39.85], [-3.27, 3.82, 39.84], [-0.64, 1.52, 39.45], [-4.55, 0.28, 39.46], [-5.3, 3.04, 38.46], [-1.4, 4.27, 38.46], [-6.57, 1.06, 38.06], [-2.68, 0.74, 38.07], [-1.32, 2.4, 36.96], [-5.27, 4.89, 36.96], [-6.47, 0.22, 36.85], [-2.55, 1.57, 36.85], [-7.7, 4.92, 36.73], [-3.75, 2.43, 36.73], [-2.46, 0.7, 35.64], [-6.38, 1.07, 35.63], [-3.79, 4.18, 35.1], [-7.74, 3.19, 35.16], [-0.59, 0.46, 34.24], [-4.48, 1.37, 34.31], [-2.2, 4.76, 32.92], [-6.14, 2.9, 33.35], [-4.91, 4.96, 33.0], [-1.01, 2.63, 33.06], [-2.14, 3.38, 32.47], [-6.04, 4.15, 32.56], [-3.39, 2.67, 32.74], [-7.29, 4.89, 32.56], [-5.79, 3.63, 31.11], [-1.91, 3.29, 30.94], [-7.53, 1.64, 31.26], [-4.58, 1.51, 31.1]], "largest_force_eV_per_A": 0.026}, "notes_on_the_results": {"warnings": ["Alone, the slab of SiGe has states deep in its gap, as a face that isn't fully reconstructed does. Its bare levels, the dipole and the work may therefore be far from a real surface's, and so may the line-up where the crystals hardly bond.", "The slab of Ag₂SO₄ carries a field, by which its levels are put 0.12 eV lower at the interface than in its middle. The values are less sure for that.", "In r²SCAN's narrower gaps the two crystals' bands overlap, so charge that passes between them may make the offsets too small.", "The joined cell has rearranged, moving an atom of Ag in Ag₂SO₄ by 2.1 Å, and another search could end elsewhere."]}, "run_times": ["structure search with the learned potential PET-MAD and D3 (122 atoms): 336 s on 16 vCPUs (AMD EPYC).", "r²SCAN+rVV10 potentials and edges of a bulk crystal in our DFT code, 2 runs (2 to 14 atoms): 3 to 7 s each on 16 vCPUs (AMD EPYC).", "HSE06 band edges of a bulk crystal in our DFT code, 2 runs (2 to 14 atoms): 4 to 24 s each on 16 vCPUs (AMD EPYC).", "r²SCAN+rVV10 relaxation of a slab in our DFT code, 3 runs (52 to 122 atoms): 45 to 211 s each on 16 vCPUs (AMD EPYC).", "r²SCAN+rVV10 single point of a slab in our DFT code, 3 runs (52 to 122 atoms): 29 to 148 s each on 16 vCPUs (AMD EPYC)."]}